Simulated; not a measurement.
{"title": "Diffusion of Na through WSi₂, as an interstitial", "series": ["Guests in WSi₂, between the sites", "Na in silicides, between the sites"], "method": "Plane-wave PAW DFT in our DFT code, in a neutral periodic cell of the ideal crystal, of fixed size, at 0 K, with no zero-point energy or spin–orbit coupling. The learned potential PET-OMat-S 1.0 proposed starting structures, and gives none of the values. r²SCAN relaxed them with quicker settings: a 2×2×2 k-mesh, a smearing of 0.2 eV, coarser grids, larger cores for a host's late metals, and plane waves that fade out around 390 eV. r²SCAN's energies are single points at those structures, on a 5×5×5 mesh (interpolated from a coarser one) with that cutoff at 390 eV and a search for lower electronic and magnetic states, and are extrapolated from a smearing of 0.1 eV to none. PBEsol, RPBE and optB86b-vdW gave single points on the coarse mesh, with spin only where r²SCAN has moments and with those structures stretched to each one's own lattice, and take r²SCAN's correction for the mesh.", "search": "The potential found 6 forms and tried 41 paths between them. r²SCAN then made 9 relaxations, screened the saddles that could matter by single points, and made 3 climbing-image elastic bands, from bent starts. No saddle's vibrations were calculated. The search lets the guest push out a host atom that stays near, but adds no other defect to the ideal crystal. This is diffusion through the perfect lattice, while in a real film grain boundaries are often much faster.", "definitions": "The migration barrier is the highest saddle of the lowest path found on which the guest can travel without end, over the defect's lowest form. The highest saddle over the guest's own element is the solution energy plus the barrier. The guest comes from body-centred cubic Na. A relaxation volume is by how much the defect would swell the crystal at a fixed shape (which the bulk modulus also assumes), and directions are on the conventional cell's three axes.", "known_errors": "Interstitials' barriers in compounds haven't been checked against measurements. In tests, a final mesh 1.6 times as dense moved 9 barriers by 0.01 eV on average (0.4% of their size, and 0.03 eV at most), and 21 vacancies' formation energies by 0.03 eV on average (1.4% of their size, and 0.13 eV at most). Cells of twice the size moved 14 barriers by 0.09 eV on average (3.0% of their size, and 0.39 eV at most), and 12 vacancies' formation energies by 0.07 eV on average (2.3% of their size, and 0.29 eV at most). VASP in our DFT code's place moved 7 barriers by 0.01 eV on average (0.3% of their size, and 0.02 eV at most), and 4 vacancies' formation energies by 0.01 eV on average (0.3% of their size, and 0.02 eV at most). The search can miss a lower path or form. Of 53 routes that a test searched again, twice as hard and with other potentials, 4 ended with a saddle or a resting form over 0.1 eV lower, and 2 with one that much higher, by up to 23% of the barrier. ", "host": {"name": "WSi₂", "structure": "tetragonal MoSi₂ type", "space_group": "I4/mmm (139)", "r²SCAN lattice constants, Å": [3.212, 3.212, 7.804], "r²SCAN bulk modulus, GPa": 234, "supercell": "192 sites, at least 15.03 Å from their images", "formation energy, eV per atom": {"r²SCAN": -0.31, "PBEsol": -0.45, "RPBE": -0.3, "optB86b-vdW": -0.31}, "r²SCAN mean Bader charges, e": {"W": 0.09, "Si": -0.04}, "r²SCAN chemical potentials, in eV from the pure elements'": {"W-rich": {"W": 0.0, "Si": -0.47}, "Si-rich": {"W": -0.94, "Si": 0.0}}}, "values": {"migration barrier, eV": {"r²SCAN": 2.2, "PBEsol": 2.27, "RPBE": 2.07, "optB86b-vdW": 2.13}, "solution energy, eV": {"r²SCAN": 8.14, "PBEsol": 8.24, "RPBE": 8.06, "optB86b-vdW": 7.77}, "highest saddle over the guest's own element, eV": {"r²SCAN": 10.34, "PBEsol": 10.51, "RPBE": 10.13, "optB86b-vdW": 9.9}, "directions": "That barrier is for travel within the (0 0 1) plane or any equivalent.", "migration barrier in all three dimensions (an upper bound), eV": {"r²SCAN": 3.53, "PBEsol": 3.43, "RPBE": 3.31, "optB86b-vdW": 3.36}, "agreement": "r²SCAN, PBEsol, RPBE and optB86b-vdW put the migration barrier from 2.07 to 2.27 eV, a spread of 9% of r²SCAN's value."}, "rates": {"about": "Each is log₁₀ of a rate in s⁻¹, as ν exp(−E/kT) with that functional's energy. ν is 6.3 THz, the frequency in a sine-shaped well of the limiting hop's r²SCAN height, length and mass. That leaves out the entropy and the number of equivalent hops, which can add two or more decades, and an error of 0.1 eV is 0.75 decades at 400 °C.", "one interstitial's passages over the highest saddle": {"100 °C": {"r²SCAN": -16.9, "PBEsol": -17.9, "RPBE": -15.1, "optB86b-vdW": -16.0}, "400 °C": {"r²SCAN": -3.7, "PBEsol": -4.2, "RPBE": -2.7, "optB86b-vdW": -3.1}, "800 °C": {"r²SCAN": 2.5, "PBEsol": 2.1, "RPBE": 3.1, "optB86b-vdW": 2.8}}}, "the lowest form, in r²SCAN": {"form": "The guest is on a site of Si, 0.52 Å from its centre. An atom of Si (2.2 Å from the guest) lies off the sites, 2.16 Å from an atom of Si.", "guest's nearest atoms' distances, Å": {"Si": [2.22, 2.48, 2.48, 2.58, 2.69], "W": [2.5, 2.5, 2.76]}, "guest's moment, μB": 0.0, "relaxation volume, Å³": 22.8, "atoms around the guest (x y z from it, Å)": "Si 0.00 -2.12 0.65; Si -1.69 1.16 1.39; Si 1.69 1.16 1.39; W -1.72 1.20 -1.37; W 1.72 1.20 -1.37; Si 0.00 -0.49 -2.53; Si 0.00 2.69 -0.01; W 0.00 -0.56 2.70; W -1.64 -2.17 -1.27; W 1.65 -2.17 -1.27; Si -2.03 -2.08 1.39; Si 2.03 -2.08 1.39; Si -3.20 -0.45 -0.03; Si 3.21 -0.44 -0.03"}, "the highest saddle, in r²SCAN": {"on a hop in which": "the guest moves 2.17 Å, an atom of Si moves 1.68 Å and an atom of Si moves 1.68 Å", "guest's nearest atoms' distances, Å": {"Si": [2.29, 2.29, 2.64, 2.64, 2.74, 2.74], "W": [2.49, 2.49]}, "guest's moment, μB": 0.0, "relaxation volume, Å³": 29.0, "atoms around the guest (x y z from it, Å)": "Si -2.11 -0.89 0.19; Si 2.11 0.89 -0.19; W 0.96 0.95 2.10; W -0.96 -0.95 -2.10; Si -0.74 2.44 0.69; Si 0.74 -2.44 -0.69; Si -2.40 1.10 -0.75; Si 2.40 -1.10 0.75; W -2.43 0.83 1.95; W 2.43 -0.84 -1.95; W -0.83 2.47 -2.00; W 0.83 -2.47 2.00; Si -0.75 -0.78 3.12; Si 0.75 0.78 -3.12"}, "path": {"about": "Energies here are r²SCAN's with the quicker settings, over form A, which is the lowest with the final ones. These hops can be repeated without end, and each round advances the guest by 1.61 Å along [1 0 0] on average.", "forms": {"A": {"energy, eV": 0.0, "form": "The guest is on a site of Si, 0.52 Å from its centre. An atom of Si (2.2 Å from the guest) lies off the sites, 2.16 Å from an atom of Si."}}, "hops": [{"from": "A", "to": "A", "in which": "the guest moves 2.17 Å, an atom of Si moves 1.68 Å and an atom of Si moves 1.68 Å", "top, eV": 2.19}]}, "run_times": ["r²SCAN relaxation of the perfect supercell, in our DFT code (192 atoms): 130 s on 16 vCPUs (AMD EPYC).", "r²SCAN single points at the full cutoff, on the fine mesh with a search for lower electronic states, and on the coarse mesh, in our DFT code, 4 runs (192 to 193 atoms): 956 to 4,371 s each on 32 vCPUs (AMD EPYC, Intel Xeon).", "single points in PBEsol, RPBE, optB86b-vdW, in our DFT code, 2 runs (192 to 193 atoms): 189 to 942 s each on 8 vCPUs (AMD EPYC, Intel Xeon).", "relaxations of a reference crystal or molecule in each functional, in our DFT code, 8 runs (1 to 8 atoms): 4 to 53 s each on 8 vCPUs (AMD EPYC).", "a search for forms and paths with the learned potential PET-OMat-S 1.0, which only proposes structures (193 atoms): 814 s on 8 vCPUs (AMD EPYC).", "a stretch of the search for the lowest path, which is many r²SCAN relaxations and elastic bands, in our DFT code, 2 runs (193 atoms): 1,180 to 2,811 s each on 16 vCPUs (AMD EPYC, Intel Xeon)."]}